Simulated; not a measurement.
{"reaction": "Ir(cod)Cp + AlH3 → IrH(cod) + AlH2Cp", "what": "Exchange of ligands in the gas: Cp on Ir changes places with H on the Al of AlH3.", "abbreviations": {"cod": "1,5-cyclooctadiene, C8H12", "Cp": "cyclopentadienyl, C5H5"}, "about": "One reaction of two uncharged molecules in the gas. The first is a precursor for atomic layer or chemical vapour deposition, a fragment of one or the product of its earlier exchanges, and the other a co-reactant, etchant, by-product or radical that it may meet. Such reactions run where doses overlap, and are only analogues of those on a surface. The reaction was listed by rule, so the same pair may react faster in another way, and its molecules may never have been made. Each is taken as a monomer, though some, such as BH3 and many of Al's, dimerise. Formulas show which atoms are joined, and no multiple bonds.", "method": {"program": "PySCF 2.15.1, in Gaussian basis sets with density fitting. Elements beyond Kr have scalar-relativistic core potentials, and lighter ones no relativity.", "search": "The learned potential OrbMol-v2 searched each molecule's shapes, conformers and spins. It sought the path from random guesses with the bonds half made, and by drawing the free molecules together, and followed each saddle down on both sides. Isomers of one complex are taken to interconvert freely.", "structures": "The lowest few forms of each molecule and the lowest path's saddles were relaxed in ωB97X-D3(BJ), in def2-TZVP with def2-SVP on C and H. So were that path's intermediates, and the reactants' complex and the deepest one where the potential binds them by over 34 kJ/mol, in one whole spin. That functional also gave the harmonic vibrations (by finite differences), the dipoles, the Mayer bond orders and the Hirshfeld charges, whose free atoms are spherical, spin-restricted Hartree–Fock ones.", "energies": "Single points on those structures in def2-TZVPD, with no counterpoise correction. ωB97M-V is the main method, and each molecule has the spin that is lowest in it. Open shells are unrestricted, and so is a singlet saddle, pair's complex or molecule with a partly filled d shell, where ωB97X-D3(BJ) finds that lower. Those states were tested for stability only in that functional, from which the others start. The d⁰ molecules of Cr, Ru and Os were tested too, unless a doubt says otherwise, but are taken as open shells only where all four functionals prefer that by 8 kJ/mol or more, since exact exchange favours it. Other singlet molecules are restricted and untested. r²SCAN has no exact exchange, and usually puts barriers too low. Spin–orbit coupling is left out, but for the levels of free O, OH and halogen atoms, which are from separate first-order PBE0 runs in our DFT code.", "thermal_terms": "Ideal gases at 1 bar, of rigid rotors with unscaled harmonic vibrations, each in one conformer. The entropy of modes under about 100 cm⁻¹ is damped by Grimme's formula. All the methods share these terms.", "rates": "Transition-state theory from the free reactants over each saddle, with Eckart's tunnelling. That is in series with their meeting, as hard spheres 5 Å across, and with the products' parting, by detailed balance with such a meeting (or for a single product, with its falling apart at kT/h). They're forward rates, in the limit of high pressure, with any complex in a steady state. An error of 10 kJ/mol changes one eightfold at 300 °C. The shared entropies' error can be tenfold too, and isn't in the spread."}, "known_errors": ["Against measurements on small molecules, ωB97M-V missed three of our five marks. Its reaction enthalpies are off by 7 kJ/mol on average (8%) in 27 cases with no transition metal, which passed, and by 20 (24%) in 14 with one, which missed. Its 16 rates of abstraction are off threefold on average, which passed. Its 12 other rates are off twentyfold, and their changes between like cases by 106%, which missed. The worst are its only two of transition metals: Ti(NMe2)4 with NH3 is ten million times too slow, for no known reason, and Fe(CO)4 with H2, which changes spin, 20,000 times too fast. Its 20 activation energies are off by 7 kJ/mol (42%), which missed. In that order CCSD(T), which lacks that Ti case, is off by 6%, 16%, elevenfold, eightfold and 21%. Four more cases have no calculated rate. Nearly all the rates are of silanes and germanes, and none is of Mo, W, Ru, Rh or Ir, nor of an exchange between centres, a silylation, an addition to an oxo or a transfer of O.", "In 47 random cases with a rate, most of them small, a separate search from other random starts gave one over ten times higher in 1 (2%), by 300,000 times, and over ten times lower in 2.", "DFT refines only the potential's lowest saddle for a stage, unless that fails. "], "molecules": {"Ir(cod)Cp": {"spin": "singlet", "reacting_bonds": ["Ir–C 2.19 Å, order 0.47; summed over that group's 5 donor atoms, 1.99"], "charges_e": ["Ir +0.19"], "dipole_D": 0.89, "symmetry_number": 1}, "AlH3": {"spin": "singlet", "reacting_bonds": ["Al–H 1.59 Å, order 0.95"], "charges_e": ["Al +0.49"], "dipole_D": 0.0, "symmetry_number": 6}, "IrH(cod)": {"spin": "singlet", "reacting_bonds": ["Ir–H 1.64 Å, order 0.91"], "charges_e": ["Ir +0.16"], "dipole_D": 2.11, "symmetry_number": 1}, "AlH2Cp": {"spin": "singlet", "reacting_bonds": ["Al–C 2.23 Å, order 0.35; summed over that group's 5 donor atoms, 1.88"], "charges_e": ["Al +0.40"], "dipole_D": 1.88, "symmetry_number": 1}}, "reaction_enthalpy_at_298_K_kJ_mol": {"ωB97M-V": 152.8, "PW6B95-D3(BJ)": 135.9, "PBE0-D3(BJ)": 140.3, "r²SCAN-D4": 128.1, "range": "24.7 kJ/mol, 18% of their mean size", "signs": "agree"}, "of_which_zero_point_kJ_mol": 3.4, "reaction_entropy_at_298_K_J_mol_K": 47.5, "ωB97M-V_reaction_free_energy_at_1_bar_kJ_mol": {"100 °C": 134.8, "200 °C": 129.8, "300 °C": 124.8, "400 °C": 119.7}, "paths": [{"whole_spin": "singlet", "tries": 96, "path": "The lowest found. A lower one may exist.", "stages": [{"imaginary_mode_cm-1": "327i", "enthalpy_over_the_free_reactants_at_298_K_kJ_mol": {"ωB97M-V": 29.6, "PW6B95-D3(BJ)": 17.3, "PBE0-D3(BJ)": 15.8, "r²SCAN-D4": 9.0, "range": "20.6 kJ/mol, 115% of their mean size", "signs": "agree"}, "of_which_zero_point_kJ_mol": 6.4, "entropy_at_298_K_J_mol_K": -164.9, "parting": ["Ir–C 2.16 Å, order 0.46; summed over that group's 5 donor atoms, 1.69", "Al–H 1.60 Å, order 0.81"], "forming": ["Ir–H 2.36 Å, order 0.13", "Al–C 2.32 Å, order 0.32; summed over that group's 5 donor atoms, 0.41"], "other_bonds_between_the_two": ["Ir–Al 3.00 Å, order 0.18"], "charge_on_the_first_reactants_atoms_e": 0.24, "structure_Å": "Ir 0.00 0.00 0.00; C -2.08 -0.13 0.24; H -2.32 -0.16 1.31; C -1.57 -1.34 -0.33; H -1.47 -2.19 0.36; C -1.78 -1.72 -1.79; H -2.72 -1.28 -2.15; H -1.90 -2.81 -1.88; C -0.60 -1.26 -2.66; H -0.91 -1.09 -3.71; H 0.16 -2.06 -2.69; C 0.08 -0.02 -2.10; H 1.11 0.11 -2.44; C -0.61 1.16 -1.69; H -0.03 2.09 -1.73; C -2.12 1.33 -1.83; H -2.49 0.76 -2.69; H -2.34 2.39 -2.06; C -2.85 0.92 -0.54; H -3.88 0.57 -0.75; H -2.95 1.80 0.11; C 0.80 -1.04 1.81; H 0.19 -1.74 2.38; C 1.56 -1.35 0.64; H 1.60 -2.31 0.12; C 2.27 -0.15 0.30; H 2.95 -0.03 -0.55; C 2.20 0.76 1.41; H 2.71 1.72 1.48; C 1.32 0.23 2.36; H 1.24 0.53 3.41; Al -0.16 2.02 2.22; H -1.37 1.46 3.09; H -0.38 2.23 0.65; H 0.82 3.09 2.88"}, {"no_saddle_in_DFT": "On the potential the free products can fall together into an intermediate with both the old and the new bonds with no barrier. ωB97X-D3(BJ) single points at 18 places on that approach, from +6 to -224 kJ/mol over those molecules in their lowest spins, rise by 5 kJ/mol, so there may be a barrier of up to about that, but a search from their top found no saddle of this reaction."}], "lowest_complexes_found": [{"what": "an intermediate with both the old and the new bonds", "enthalpy_over_the_free_reactants_at_298_K_kJ_mol": {"ωB97M-V": -66.1, "PW6B95-D3(BJ)": -63.5, "PBE0-D3(BJ)": -83.0, "r²SCAN-D4": -89.9, "range": "26.4 kJ/mol, 35% of their mean size", "signs": "agree"}, "entropy_at_298_K_J_mol_K": -168.8, "parting": ["Ir–C 2.28 Å, order 0.52; summed over that group's 5 donor atoms, 1.02", "Al–H 1.85 Å, order 0.38"], "forming": ["Ir–H 1.68 Å, order 0.56", "Al–C 1.98 Å, order 0.86; summed over that group's 5 donor atoms, 1.16"], "other_bonds_between_the_two": ["Ir–Al 2.42 Å, order 0.59", "Ir–H 1.75 Å, order 0.45"], "charge_on_the_first_reactants_atoms_e": -0.13}, {"what": "the reactants' complex", "enthalpy_over_the_free_reactants_at_298_K_kJ_mol": {"ωB97M-V": -66.0, "PW6B95-D3(BJ)": -72.7, "PBE0-D3(BJ)": -67.0, "r²SCAN-D4": -63.2, "range": "9.5 kJ/mol, 14% of their mean size", "signs": "agree"}, "entropy_at_298_K_J_mol_K": -167.8, "parting": ["Ir–C 2.21 Å, order 0.48; summed over that group's 5 donor atoms, 2.06", "Al–H 1.61 Å, order 0.95"], "forming": ["Ir–H 3.42 Å, order 0.00", "Al–C 2.85 Å, order 0.09"], "other_bonds_between_the_two": ["Ir–Al 2.74 Å, order 0.37"], "charge_on_the_first_reactants_atoms_e": 0.39}]}], "rates": {"°C": [100, 200, 300, 400], "log10_rate_constant_cm3_per_molecule_and_s": {"ωB97M-V": [-28.5, -23.9, -20.9, -18.8], "PW6B95-D3(BJ)": [-26.1, -22.0, -19.3, -17.4], "PBE0-D3(BJ)": [-26.7, -22.5, -19.7, -17.8], "r²SCAN-D4": [-25.0, -21.1, -18.6, -16.8], "range": [3.5, 2.8, 2.3, 2.0]}, "ωB97M-V_log10_chance_per_collision": [-19.1, -14.5, -11.6, -9.5], "ωB97M-V_limited_at_300_°C_by": "the products' parting, so this is only a ceiling, and the need to line up can make the real rate far lower", "ωB97M-V_tunnelling_factor_at_the_highest_saddle": [1.0, 1.0, 1.0, 1.0]}, "doubts": ["Some of these results are doubtful; see the notes after them."], "notes_on_the_results": {"doubts": ["A stage of the singlet path has no saddle in DFT, and its rate takes that stage to be no bottleneck."]}, "run_times": ["search over shapes, conformers and spins, with the learned potential OrbMol-v2 (31 atoms): 260 s on 16 vCPUs (AMD EPYC).", "ωB97X-D3(BJ) relaxations and vibrations, and single points in four functionals, in PySCF (31 atoms): 3,914 s on 16 vCPUs (AMD EPYC).", "search over shapes, conformers and spins, with the learned potential OrbMol-v2, 3 runs (4 to 22 atoms): 13 to 72 s each on 4 vCPUs (AMD EPYC, Intel Xeon).", "ωB97X-D3(BJ) relaxations and vibrations, and single points in four functionals, in PySCF, 2 runs (4 to 13 atoms): 15 to 369 s each on 4 vCPUs (AMD EPYC, Intel Xeon).", "ωB97X-D3(BJ) relaxations and vibrations, and single points in four functionals, in PySCF (22 atoms): 1,686 s on 8 vCPUs (AMD EPYC).", "search for a reaction's path, with the learned potential OrbMol-v2 (35 atoms): 2,760 s on 16 vCPUs (AMD EPYC).", "ωB97X-D3(BJ) saddle search and vibrations, and single points in four functionals, in PySCF (35 atoms): 4,857 s on 16 vCPUs (AMD EPYC).", "ωB97X-D3(BJ) single points along a path, and a saddle search from its top, in PySCF (35 atoms): 10,523 s on 16 vCPUs (AMD EPYC).", "ωB97X-D3(BJ) relaxation of a complex, its vibrations, and single points in four functionals, in PySCF, 2 runs (35 atoms): 6,469 to 12,411 s each on 16 vCPUs (AMD EPYC)."]}